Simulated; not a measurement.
{"material": "F-43m GaAs(110) on F-43m AlP(110)", "family": "junctions of semiconductors and insulators", "design": {"substrate": "AlP", "film": "GaAs", "fit": 1}, "method": "One abrupt interface between two stoichiometric slabs in vacuum, at 0 K, with the film strained to the substrate. Indices are on the axes of each space group's standard setting. Each crystal was relaxed beforehand in r²SCAN+rVV10 in VASP. The learned potential PET-MAD ranked its faces and endings, and with D3 chose the arrangement, and but for magnetic metals and some other magnets set the film's thinning and inner displacements and each slab's far face, which DFT holds as they are. r²SCAN+rVV10 in our DFT code (PAW, 480 eV, dipole correction) relaxed up to 6 Å on each side of the interface, and the same atoms of each slab alone, for up to three pairs of endings. The values are those of the pair with the highest work of separation less the cost of its two cuts, which is the potential's less what the bare slabs gain in DFT. Band edges are those of the unstrained bulk crystals in HSE06, plus any spin–orbit shift from r²SCAN in VASP, lined up by the atoms' potentials in each slab's middle, and followed to the interface along any field there.", "check_against_measurements": {"summary": "The valence offsets were compared with published measurements on 103 pairs, whatever face was measured, and the conduction offsets on 40, many of them derived from measured gaps. They were 0.91 and 0.93 eV off (root mean square). Half of the valence offsets were within 0.38 eV, but 19 missed by over 1 eV, and the worst by 3.9 eV. Sorted afterwards, those with a face that is said to be made neutral by a partly filled plane, or with a warning of a field, did no better than predicting no change, and those with a gap of over 6 eV were about 1.2 eV off. The work and the dipole are unchecked. About a fifth of the library was added after this comparison: most of its magnets, ordered alloys and semimetals, every crystal of over 24 atoms, and those with Pr, Nd or a noble gas.", "properties": {"valence offset": {"bar": "missed, with a mean error in a change of 0.92 eV, against a bar of 0.35 and 1.76 for predicting no change", "least_change_taken_as_resolved": "0.95 eV"}, "conduction offset": {"bar": "missed, with a mean error in a change of 0.70 eV, against a bar of 0.35 and 1.42 for predicting no change", "least_change_taken_as_resolved": "0.95 eV"}}}, "known_limit": "Our DFT code often warns that a k-mesh, which is shifted off Γ, lacks the crystal's symmetry. For 107 bulk crystals with that warning, the HSE06 gaps were within 0.1 eV of VASP's. Its effect on the slabs is untested.", "warnings": ["Nothing tests how far the two crystals would react in time, or whether this interface could be grown. Other faces, endings or oxygen contents can give very different values."], "substrate": {"formula": "AlP", "space_group": "F-43m", "lattice_lengths_A": [5.464, 5.464, 5.464], "face": "(110)", "cells_in_the_ending": 1, "outer_planes_before_relaxing": "AlP, AlP at 1.9 Å", "on_the_relaxed_bare_face": "each element's outermost atom lies at a depth of 0.0 Å for P and 0.6 Å for Al", "hse06_gap_eV": 2.27, "r2scan_rvv10_gap_without_spin_orbit_coupling_eV": 1.86, "spin_orbit_coupling_included": false, "bare_ionisation_energy_eV": 6.29, "bare_electron_affinity_eV": 4.02}, "film": {"formula": "GaAs", "space_group": "F-43m", "lattice_lengths_A": [5.65, 5.65, 5.65], "face": "(110)", "cells_in_the_ending": 1, "outer_planes_before_relaxing": "GaAs, GaAs at 2.0 Å", "on_the_relaxed_bare_face": "each element's outermost atom lies at a depth of 0.0 Å for As and 0.7 Å for Ga", "note": "The lattice lengths are the unstrained crystal's, and the bare levels the strained film's.", "hse06_gap_eV": 1.31, "r2scan_rvv10_gap_without_spin_orbit_coupling_eV": 1.02, "spin_orbit_coupling_included": true, "bare_ionisation_energy_eV": 5.1, "bare_electron_affinity_eV": 3.79}, "fit": "1 cell of GaAs(110) on 1 of AlP(110), with [1-10] along [1-10], in 21.1 Å² and 44 atoms; the film is strained by −3.3% and −3.3% in the plane and +2.1% along its normal", "values": {"valence_offset_eV": 1.2, "conduction_offset_eV": 0.24, "work_of_separation_J_per_m2": 1.99, "shortest_distance_across_A": 2.36, "interface_dipole_eV": 0.02, "alignment": "staggered (type II), with the lower conduction edge in AlP and the higher valence edge in GaAs"}, "standard_errors": {}, "definitions": {"valence_offset_eV": "The film's valence edge less the substrate's.", "conduction_offset_eV": "The film's conduction edge less the substrate's.", "work_of_separation_J_per_m2": "The energy to part the interface into two relaxed slabs, with the film still strained.", "shortest_distance_across_A": "The shortest distance between an atom of the substrate and one of the film.", "interface_dipole_eV": "How far joining raises the film's levels against the substrate's, from where a common vacuum level puts them."}, "search": ["the learned potential PET-MAD, with D3's dispersion, relaxed 32 placings, and has a work of separation of 1.93 J/m² for this one", "AlP ends, before relaxing and in one cell of its face, in AlP, AlP at 1.9 Å", "GaAs ends, before relaxing and in one cell of its face, in GaAs, GaAs at 2.0 Å"], "other_endings": [], "bonding": "shortest distance across 2.36 Å (Ga–P, the film's atom first); contacts within 1.17 times their covalent radii and 0.7 Å of both atoms' shortest: Ga–P 4.7 per nm² at 2.36 Å, As–Al 4.7 per nm² at 2.44 Å", "structure": {"cell_A": [[3.863, 0.0, 0.0], [0.0, 5.464, 0.0], [0.0, 0.0, 56.0]], "symbols": "Al P Al P Al P Al P Al P Al P Al P Al P Al P Al P Ga As Ga As Ga As Ga As Ga As Ga As Ga As Ga As Ga As Ga As Ga As Ga As", "substrate_atoms": 20, "positions_from_the_learned_potential_A": [[1.93, 2.33, 7.51], [3.86, 1.22, 6.91], [3.86, 0.0, 8.93], [1.93, 4.1, 9.02], [1.93, 2.72, 10.96], [0.0, 1.34, 10.92], [0.0, 0.0, 12.87], [1.93, 4.1, 12.87], [1.93, 2.73, 14.8], [0.0, 1.37, 14.8], [0.0, 0.0, 16.73], [1.93, 4.1, 16.73], [1.93, 2.73, 18.66], [0.0, 1.37, 18.66], [0.0, 5.46, 20.58], [1.93, 4.1, 20.59], [1.93, 2.73, 22.51], [0.0, 1.37, 22.51], [0.0, 5.45, 24.41], [1.93, 4.11, 24.43], [0.01, 5.13, 48.39], [1.94, 3.92, 49.09], [1.95, 2.83, 46.88], [0.02, 1.4, 46.74], [0.02, 0.06, 44.71], [1.95, 4.1, 44.76], [1.95, 2.81, 42.7], [0.01, 1.4, 42.7], [0.01, 0.08, 40.66], [1.95, 4.13, 40.66], [1.95, 2.81, 38.62], [0.01, 1.4, 38.62], [0.01, 0.08, 36.58], [1.95, 4.13, 36.58], [1.95, 2.81, 34.54], [0.01, 1.4, 34.54], [0.01, 0.08, 32.5], [1.95, 4.13, 32.5], [1.94, 2.81, 30.46], [0.01, 1.4, 30.48], [0.01, 0.08, 28.45], [1.94, 4.13, 28.43], [1.94, 2.81, 26.39], [0.01, 1.38, 26.41]], "relaxed_positions_A": [[1.93, 2.33, 7.51], [3.86, 1.22, 6.91], [3.86, 0.0, 8.93], [1.93, 4.1, 9.02], [1.93, 2.72, 10.96], [0.0, 1.34, 10.92], [0.0, 0.0, 12.87], [1.93, 4.1, 12.87], [1.93, 2.73, 14.8], [0.0, 1.37, 14.8], [0.0, 0.0, 16.73], [1.93, 4.1, 16.73], [1.93, 2.73, 18.66], [0.0, 1.37, 18.66], [0.0, 5.46, 20.59], [1.93, 4.1, 20.6], [1.94, 2.73, 22.53], [0.0, 1.37, 22.51], [0.01, 5.45, 24.43], [1.94, 4.11, 24.45], [0.0, 5.12, 48.43], [1.94, 3.91, 49.13], [1.95, 2.82, 46.91], [0.01, 1.39, 46.77], [0.01, 0.05, 44.75], [1.94, 4.1, 44.79], [1.94, 2.8, 42.73], [0.01, 1.39, 42.73], [0.01, 0.07, 40.69], [1.94, 4.13, 40.69], [1.94, 2.8, 38.65], [0.01, 1.39, 38.65], [0.01, 0.07, 36.62], [1.94, 4.13, 36.62], [1.94, 2.8, 34.58], [0.01, 1.39, 34.58], [0.01, 0.07, 32.54], [1.94, 4.13, 32.54], [1.94, 2.81, 30.5], [0.01, 1.4, 30.5], [0.01, 0.08, 28.47], [1.94, 4.13, 28.46], [1.94, 2.81, 26.41], [0.01, 1.38, 26.43]], "largest_force_eV_per_A": 0.025}, "run_times": ["structure search with the learned potential PET-MAD and D3 (44 atoms): 123 s on 16 vCPUs (AMD EPYC).", "r²SCAN+rVV10 potentials and edges of a bulk crystal in our DFT code, 2 runs (2 atoms): 9 to 12 s each on 16 vCPUs (AMD EPYC, Intel Xeon).", "HSE06 band edges of a bulk crystal in our DFT code, 2 runs (2 atoms): 4 to 11 s each on 16 vCPUs (AMD EPYC, Intel Xeon).", "r²SCAN+rVV10 relaxation of a slab in our DFT code, 3 runs (20 to 44 atoms): 14 to 45 s each on 16 vCPUs (AMD EPYC).", "r²SCAN+rVV10 single point of a slab in our DFT code, 3 runs (20 to 44 atoms): 11 to 52 s each on 16 vCPUs (AMD EPYC)."]}